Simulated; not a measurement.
{"material": "P-1 CaGe₂O₅(010) on Fm-3m MgSe(100)", "family": "junctions of semiconductors and insulators", "design": {"substrate": "MgSe", "film": "CaGe2O5", "fit": 1}, "method": "One abrupt interface between two stoichiometric slabs in vacuum, at 0 K, with the film strained to the substrate. Indices are on the axes of each space group's standard setting. Each crystal was relaxed beforehand in r²SCAN+rVV10 in VASP. The learned potential PET-MAD ranked its faces and endings, and with D3 chose the arrangement, and but for magnetic metals and some other magnets set the film's thinning and inner displacements and each slab's far face, which DFT holds as they are. r²SCAN+rVV10 in our DFT code (PAW, 480 eV, dipole correction) relaxed up to 6 Å on each side of the interface, and the same atoms of each slab alone, for up to three pairs of endings. The values are those of the pair with the highest work of separation less the cost of its two cuts, which is the potential's less what the bare slabs gain in DFT. Band edges are those of the unstrained bulk crystals in HSE06, plus any spin–orbit shift from r²SCAN in VASP, lined up by the atoms' potentials in each slab's middle, and followed to the interface along any field there.", "check_against_measurements": {"summary": "The valence offsets were compared with published measurements on 103 pairs, whatever face was measured, and the conduction offsets on 40, many of them derived from measured gaps. They were 0.91 and 0.93 eV off (root mean square). Half of the valence offsets were within 0.38 eV, but 19 missed by over 1 eV, and the worst by 3.9 eV. Sorted afterwards, those with a face that is said to be made neutral by a partly filled plane, or with a warning of a field, did no better than predicting no change, and those with a gap of over 6 eV were about 1.2 eV off. The work and the dipole are unchecked. About a fifth of the library was added after this comparison: most of its magnets, ordered alloys and semimetals, every crystal of over 24 atoms, and those with Pr, Nd or a noble gas.", "properties": {"valence offset": {"bar": "missed, with a mean error in a change of 0.92 eV, against a bar of 0.35 and 1.76 for predicting no change", "least_change_taken_as_resolved": "0.95 eV"}, "conduction offset": {"bar": "missed, with a mean error in a change of 0.70 eV, against a bar of 0.35 and 1.42 for predicting no change", "least_change_taken_as_resolved": "0.95 eV"}}}, "known_limit": "Our DFT code often warns that a k-mesh, which is shifted off Γ, lacks the crystal's symmetry. For 107 bulk crystals with that warning, the HSE06 gaps were within 0.1 eV of VASP's. Its effect on the slabs is untested.", "warnings": ["Nothing tests how far the two crystals would react in time, or whether this interface could be grown. Other faces, endings or oxygen contents can give very different values."], "caution": "Some of these results are doubtful; see the notes after them.", "substrate": {"formula": "MgSe", "space_group": "Fm-3m", "lattice_lengths_A": [5.451, 5.451, 5.451], "face": "(100)", "cells_in_the_ending": 1, "outer_planes_before_relaxing": "MgSe, MgSe at 2.7 Å", "on_the_relaxed_bare_face": "each element's outermost atom lies at a depth of 0.0 Å for Se and 0.2 Å for Mg", "hse06_gap_eV": 2.54, "r2scan_rvv10_gap_without_spin_orbit_coupling_eV": 2.47, "spin_orbit_coupling_included": true, "bare_ionisation_energy_eV": 5.5, "bare_electron_affinity_eV": 2.96}, "film": {"formula": "CaGe2O5", "space_group": "P-1", "lattice_lengths_A": [5.413, 5.526, 6.858], "face": "(010)", "cells_in_the_ending": 1, "outer_planes_before_relaxing": "O, CaGeO at 1.6 Å, O at 2.0 Å, O₂ at 2.7 Å (the cut goes through a plane of CaGeO₂, and leaves it partly filled, with O)", "on_the_relaxed_bare_face": "each element's outermost atom lies at a depth of 0.0 Å for O, 1.1 Å for Ca and 1.2 Å for Ge", "note": "The lattice lengths are the unstrained crystal's, and the bare levels the strained film's.", "hse06_gap_eV": 4.67, "r2scan_rvv10_gap_without_spin_orbit_coupling_eV": 3.48, "spin_orbit_coupling_included": true, "bare_ionisation_energy_eV": 8.78, "bare_electron_affinity_eV": 4.11}, "fit": "2 cells of CaGe₂O₅(010) on 5 of MgSe(100), with [100] along [001], in 74.3 Å² and 198 atoms; the film is strained by +1.6% and +0.6% in the plane and −0.5% along its normal", "values": {"valence_offset_eV": -3.44, "conduction_offset_eV": -1.3, "work_of_separation_J_per_m2": 0.83, "shortest_distance_across_A": 1.95, "interface_dipole_eV": -0.16, "alignment": "staggered (type II), with the lower conduction edge in CaGe₂O₅ and the higher valence edge in MgSe"}, "standard_errors": {}, "definitions": {"valence_offset_eV": "The film's valence edge less the substrate's.", "conduction_offset_eV": "The film's conduction edge less the substrate's.", "work_of_separation_J_per_m2": "The energy to part the interface into two relaxed slabs, with the film still strained.", "shortest_distance_across_A": "The shortest distance between an atom of the substrate and one of the film.", "interface_dipole_eV": "How far joining raises the film's levels against the substrate's, from where a common vacuum level puts them."}, "search": ["the learned potential PET-MAD, with D3's dispersion, relaxed 32 placings, and has a work of separation of 0.89 J/m² for this one", "MgSe ends, before relaxing and in one cell of its face, in MgSe, MgSe at 2.7 Å", "CaGe₂O₅ ends, before relaxing and in one cell of its face, in O, CaGeO at 1.6 Å, O at 2.0 Å, O₂ at 2.7 Å (the cut goes through a plane of CaGeO₂, and leaves it partly filled, with O)"], "other_endings": [], "bonding": "shortest distance across 1.95 Å (O–Mg, the film's atom first); contacts within 1.17 times their covalent radii and 0.7 Å of both atoms' shortest: O–Mg 2.7 per nm² at 1.95–1.98 Å, Ca–Se 2.7 per nm² at 2.96–3.08 Å", "structure": {"cell_A": [[3.854, 3.854, 0.0], [-11.563, 7.709, 0.0], [0.0, 0.0, 51.84]], "symbols": "Mg Se Mg Se Mg Se Mg Se Mg Se Mg Se Mg Se Mg Se Mg Se Mg Se Mg Se Mg Se Mg Se Mg Se Mg Se Mg Se Mg Se Mg Se Mg Se Mg Se Mg Se Mg Se Mg Se Mg Se Mg Se Mg Se Mg Se Mg Se Mg Se Mg Se Mg Se Mg Se Mg Se Mg Se Mg Se O Ca Ge O O O O Ge Ge O O O O Ge Ca O O Ca Ge O O O O Ge Ge O O O O Ge Ca O O Ca Ge O O O O Ge Ge O O O O Ge Ca O O Ca Ge O O O O Ge Ge O O O O Ge Ca O O Ca Ge O O O O Ge Ge O O O O Ge Ca O O Ca Ge O O O O Ge Ge O O O O Ge Ca O O Ca Ge O O O O Ge Ge O O O O Ge Ca O O Ca Ge O O O O Ge Ge O O O O Ge Ca O", "substrate_atoms": 70, "positions_from_the_learned_potential_A": [[-7.7, 11.56, 6.75], [-5.78, 9.63, 6.53], [-5.78, 9.64, 9.27], [-7.71, 11.56, 9.38], [-7.71, 11.56, 12.06], [-5.78, 9.64, 12.06], [-5.78, 9.64, 14.79], [-7.71, 11.56, 14.79], [0.0, 0.0, 17.51], [-5.78, 9.64, 17.51], [-5.82, 9.62, 20.35], [-7.72, 11.54, 20.21], [-7.9, 7.79, 23.12], [-5.84, 9.54, 23.03], [-3.85, 7.71, 6.75], [-1.92, 5.77, 6.53], [-1.93, 5.78, 9.27], [-3.86, 7.71, 9.38], [-3.85, 7.71, 12.06], [-1.93, 5.78, 12.06], [-1.93, 5.78, 14.79], [-3.85, 7.71, 14.79], [-3.85, 7.71, 17.51], [-1.93, 5.78, 17.51], [-1.9, 5.82, 20.28], [-3.86, 7.71, 20.23], [-3.75, 3.88, 23.01], [-1.82, 5.83, 22.91], [-7.7, 7.71, 6.75], [-5.78, 5.77, 6.53], [-5.78, 5.78, 9.27], [-7.71, 7.71, 9.38], [-7.71, 7.71, 12.06], [-5.78, 5.78, 12.06], [-5.78, 5.78, 14.79], [-7.71, 7.71, 14.79], [-7.71, 7.71, 17.51], [-5.78, 5.78, 17.51], [-5.8, 5.8, 20.36], [-7.74, 7.68, 20.26], [-3.83, 7.67, 22.85], [-5.82, 5.81, 23.17], [0.01, 3.85, 6.75], [-9.63, 9.63, 6.53], [1.93, 1.93, 9.27], [-0.0, 3.85, 9.38], [0.0, 3.85, 12.06], [-9.64, 9.64, 12.06], [-9.64, 9.64, 14.79], [0.0, 3.85, 14.79], [0.0, 3.85, 17.51], [-9.64, 9.64, 17.51], [-9.64, 9.6, 20.3], [0.02, 3.87, 20.12], [-7.71, 11.45, 22.93], [1.77, 2.03, 22.98], [-3.85, 3.85, 6.75], [-1.92, 1.92, 6.53], [-1.93, 1.93, 9.27], [-3.86, 3.85, 9.38], [-3.85, 3.85, 12.06], [-1.93, 1.93, 12.06], [-1.93, 1.93, 14.79], [-3.85, 3.85, 14.79], [-3.85, 3.85, 17.51], [-1.93, 1.93, 17.51], [-1.89, 1.94, 20.25], [-3.83, 3.89, 20.24], [0.02, 3.97, 22.66], [-1.78, 1.85, 22.98], [-2.38, 3.22, 45.31], [-3.92, 4.43, 44.16], [-1.22, 2.72, 44.15], [0.57, 2.92, 44.16], [-1.17, 1.0, 43.67], [-1.87, 3.81, 42.85], [-2.9, 6.18, 43.13], [1.54, 3.7, 42.78], [-1.43, 5.53, 42.33], [0.33, 5.15, 42.41], [-4.61, 3.49, 41.97], [0.55, 2.54, 41.4], [2.42, 4.32, 41.06], [0.29, 0.84, 41.01], [-2.43, 2.72, 40.96], [-2.12, 5.2, 40.7], [-4.85, 4.64, 39.35], [1.37, 3.14, 39.16], [-1.34, 5.14, 39.17], [0.38, 5.51, 39.15], [-1.44, 3.42, 38.74], [-2.21, 6.28, 38.15], [2.48, 4.75, 37.95], [-2.55, 2.27, 37.59], [-5.44, 4.19, 37.59], [-3.72, 3.64, 37.23], [0.98, 2.11, 37.02], [0.21, 4.97, 36.43], [-1.61, 2.88, 36.03], [0.11, 3.25, 36.01], [-2.61, 5.25, 36.01], [-2.17, 7.6, 35.82], [0.81, 3.24, 34.4], [1.25, 5.59, 34.22], [-5.32, 3.73, 34.22], [-3.6, 4.1, 34.2], [-1.56, 5.87, 33.8], [-0.4, 1.01, 33.21], [-1.5, 3.35, 33.0], [-2.67, 4.71, 32.64], [0.22, 2.79, 32.64], [-3.84, 6.08, 32.28], [0.85, 4.56, 32.08], [-3.77, 3.56, 31.48], [-1.74, 5.33, 31.08], [-0.02, 5.7, 31.06], [3.05, 3.84, 31.07], [-0.33, 2.34, 30.8], [0.74, 5.61, 29.5], [-2.73, 4.21, 29.29], [0.33, 2.29, 29.16], [2.04, 2.69, 29.14], [0.09, 0.59, 28.73], [-0.57, 3.46, 28.16], [-1.69, 5.66, 27.78], [-2.97, 7.1, 27.52], [0.08, 5.26, 27.87], [1.61, 4.69, 27.07], [-3.34, 3.16, 27.36], [-4.17, 5.95, 26.63], [-5.91, 3.97, 26.11], [-4.17, 4.24, 26.2], [-1.4, 2.51, 25.87], [-3.21, 3.75, 24.87], [-8.16, 7.07, 45.31], [-9.7, 8.28, 44.16], [-7.0, 6.57, 44.15], [-5.21, 6.78, 44.16], [-6.95, 4.86, 43.67], [-7.65, 7.67, 42.85], [-8.68, 10.03, 43.13], [-4.24, 7.55, 42.78], [-7.21, 9.39, 42.33], [-5.46, 9.0, 42.41], [-10.39, 7.35, 41.97], [-5.23, 6.4, 41.4], [-3.37, 8.17, 41.06], [-5.5, 4.69, 41.01], [-8.21, 6.57, 40.96], [-7.9, 9.06, 40.7], [-10.63, 8.5, 39.35], [-4.41, 7.0, 39.16], [-7.12, 8.99, 39.17], [-5.4, 9.36, 39.15], [-7.22, 7.28, 38.74], [-7.99, 10.13, 38.15], [-3.3, 8.61, 37.95], [-8.33, 6.12, 37.59], [-11.22, 8.05, 37.59], [-9.5, 7.49, 37.23], [-4.81, 5.97, 37.02], [-5.58, 8.82, 36.43], [-7.4, 6.74, 36.03], [-5.68, 7.1, 36.01], [-8.39, 9.1, 36.01], [3.62, 3.74, 35.82], [-4.97, 7.09, 34.4], [-4.53, 9.44, 34.22], [-11.1, 7.59, 34.22], [-9.38, 7.95, 34.2], [-7.35, 9.72, 33.8], [-6.19, 4.87, 33.21], [-7.28, 7.2, 33.0], [-8.45, 8.57, 32.64], [-5.56, 6.64, 32.64], [1.94, 2.23, 32.28], [-4.93, 8.41, 32.08], [-9.55, 7.41, 31.48], [-7.52, 9.18, 31.08], [-5.8, 9.55, 31.06], [-2.73, 7.69, 31.07], [-6.13, 6.18, 30.86], [-5.02, 9.5, 29.51], [-8.55, 8.12, 29.28], [-5.5, 6.13, 29.22], [-3.77, 6.49, 29.18], [-5.76, 4.43, 28.8], [-6.37, 7.34, 28.26], [-7.43, 9.55, 27.8], [2.97, 3.31, 27.42], [-5.69, 9.17, 27.88], [-4.25, 8.5, 27.08], [-9.08, 7.04, 27.35], [1.82, 2.17, 26.54], [0.13, 0.17, 25.95], [-9.64, 8.18, 26.08], [-6.83, 6.32, 26.07], [-8.29, 7.79, 25.04]], "relaxed_positions_A": [[-7.7, 11.56, 6.75], [-5.78, 9.63, 6.53], [-5.78, 9.64, 9.27], [-7.71, 11.56, 9.38], [-7.71, 11.56, 12.06], [-5.78, 9.64, 12.06], [-5.78, 9.64, 14.79], [-7.71, 11.56, 14.79], [0.0, 0.0, 17.51], [-5.78, 9.64, 17.51], [-5.81, 9.62, 20.33], [-7.72, 11.54, 20.22], [-7.9, 7.81, 23.1], [-5.83, 9.56, 23.05], [-3.85, 7.71, 6.75], [-1.92, 5.77, 6.53], [-1.93, 5.78, 9.27], [-3.86, 7.71, 9.38], [-3.85, 7.71, 12.06], [-1.93, 5.78, 12.06], [-1.93, 5.78, 14.79], [-3.85, 7.71, 14.79], [-3.85, 7.71, 17.51], [-1.93, 5.78, 17.51], [-1.9, 5.82, 20.27], [-3.86, 7.72, 20.24], [-3.75, 3.89, 22.99], [-1.82, 5.85, 22.95], [-7.7, 7.71, 6.75], [-5.78, 5.77, 6.53], [-5.78, 5.78, 9.27], [-7.71, 7.71, 9.38], [-7.71, 7.71, 12.06], [-5.78, 5.78, 12.06], [-5.78, 5.78, 14.79], [-7.71, 7.71, 14.79], [-7.71, 7.71, 17.51], [-5.78, 5.78, 17.51], [-5.8, 5.8, 20.33], [-7.73, 7.69, 20.3], [-3.82, 7.69, 22.85], [-5.8, 5.82, 23.22], [0.01, 3.85, 6.75], [-9.63, 9.63, 6.53], [1.93, 1.93, 9.27], [-0.0, 3.85, 9.38], [0.0, 3.85, 12.06], [-9.64, 9.64, 12.06], [-9.64, 9.64, 14.79], [0.0, 3.85, 14.79], [0.0, 3.85, 17.51], [-9.64, 9.64, 17.51], [-9.65, 9.61, 20.29], [0.01, 3.87, 20.13], [-7.71, 11.45, 22.89], [1.76, 2.03, 23.03], [-3.85, 3.85, 6.75], [-1.92, 1.92, 6.53], [-1.93, 1.93, 9.27], [-3.86, 3.85, 9.38], [-3.85, 3.85, 12.06], [-1.93, 1.93, 12.06], [-1.93, 1.93, 14.79], [-3.85, 3.85, 14.79], [-3.85, 3.85, 17.51], [-1.93, 1.93, 17.51], [-1.9, 1.94, 20.23], [-3.83, 3.9, 20.26], [0.0, 3.96, 22.66], [-1.79, 1.84, 22.98], [-2.37, 3.2, 45.31], [-3.91, 4.41, 44.16], [-1.22, 2.7, 44.15], [0.58, 2.9, 44.16], [-1.16, 0.98, 43.67], [-1.86, 3.79, 42.85], [-2.89, 6.16, 43.13], [1.55, 3.68, 42.78], [-1.42, 5.51, 42.33], [0.33, 5.13, 42.41], [-4.6, 3.47, 41.97], [0.55, 2.52, 41.4], [2.42, 4.3, 41.06], [0.29, 0.82, 41.01], [-2.42, 2.7, 40.96], [-2.12, 5.19, 40.7], [-4.84, 4.63, 39.35], [1.38, 3.13, 39.16], [-1.34, 5.12, 39.17], [0.39, 5.49, 39.15], [-1.44, 3.41, 38.74], [-2.2, 6.26, 38.15], [2.49, 4.74, 37.95], [-2.54, 2.25, 37.59], [-5.43, 4.18, 37.59], [-3.71, 3.62, 37.23], [0.98, 2.1, 37.02], [0.21, 4.95, 36.43], [-1.61, 2.87, 36.03], [0.11, 3.23, 36.01], [-2.6, 5.23, 36.01], [-2.16, 7.58, 35.82], [0.82, 3.22, 34.4], [1.26, 5.57, 34.22], [-5.31, 3.71, 34.22], [-3.59, 4.08, 34.2], [-1.56, 5.85, 33.8], [-0.4, 1.0, 33.21], [-1.49, 3.33, 33.0], [-2.66, 4.7, 32.64], [0.23, 2.77, 32.64], [-3.83, 6.06, 32.28], [0.86, 4.54, 32.08], [-3.76, 3.54, 31.48], [-1.73, 5.31, 31.08], [-0.01, 5.68, 31.06], [3.06, 3.82, 31.07], [-0.32, 2.32, 30.83], [0.75, 5.62, 29.51], [-2.74, 4.21, 29.27], [0.34, 2.28, 29.17], [2.05, 2.69, 29.17], [0.09, 0.58, 28.77], [-0.58, 3.46, 28.2], [-1.69, 5.64, 27.81], [-2.96, 7.08, 27.54], [0.08, 5.25, 27.88], [1.61, 4.66, 27.1], [-3.34, 3.13, 27.34], [-4.16, 5.92, 26.69], [-5.91, 3.95, 26.13], [-4.17, 4.23, 26.18], [-1.42, 2.48, 25.85], [-3.2, 3.74, 24.86], [-8.15, 7.05, 45.31], [-9.69, 8.27, 44.16], [-7.0, 6.55, 44.15], [-5.2, 6.76, 44.16], [-6.95, 4.84, 43.67], [-7.65, 7.65, 42.85], [-8.68, 10.01, 43.13], [-4.24, 7.54, 42.78], [-7.2, 9.37, 42.33], [-5.45, 8.99, 42.41], [-10.38, 7.33, 41.97], [-5.23, 6.38, 41.4], [-3.36, 8.15, 41.06], [-5.49, 4.67, 41.01], [-8.2, 6.55, 40.96], [-7.9, 9.04, 40.7], [-10.63, 8.48, 39.35], [-4.4, 6.98, 39.16], [-7.12, 8.98, 39.17], [-5.4, 9.34, 39.15], [-7.22, 7.26, 38.74], [-7.98, 10.11, 38.15], [-3.29, 8.59, 37.95], [-8.32, 6.1, 37.59], [-11.21, 8.03, 37.59], [-9.49, 7.47, 37.23], [-4.8, 5.95, 37.02], [-5.57, 8.8, 36.43], [-7.39, 6.72, 36.03], [-5.67, 7.09, 36.01], [-8.39, 9.08, 36.01], [3.62, 3.73, 35.82], [-4.97, 7.07, 34.4], [-4.53, 9.43, 34.22], [-11.09, 7.57, 34.22], [-9.37, 7.93, 34.2], [-7.34, 9.71, 33.8], [-6.18, 4.85, 33.21], [-7.27, 7.18, 33.0], [-8.44, 8.55, 32.64], [-5.55, 6.62, 32.64], [1.95, 2.21, 32.28], [-4.92, 8.4, 32.08], [-9.55, 7.39, 31.48], [-7.51, 9.17, 31.08], [-5.79, 9.53, 31.06], [-2.73, 7.67, 31.07], [-6.11, 6.16, 30.88], [-5.01, 9.5, 29.52], [-8.56, 8.11, 29.25], [-5.5, 6.12, 29.22], [-3.76, 6.49, 29.21], [-5.74, 4.41, 28.84], [-6.38, 7.33, 28.29], [-7.43, 9.55, 27.84], [2.98, 3.3, 27.43], [-5.69, 9.16, 27.88], [-4.23, 8.47, 27.13], [-9.07, 7.01, 27.33], [1.83, 2.13, 26.61], [0.13, 0.16, 25.98], [-9.64, 8.16, 26.06], [-6.86, 6.29, 26.08], [-8.27, 7.8, 25.04]], "largest_force_eV_per_A": 0.065}, "notes_on_the_results": {"warnings": ["CaGe₂O₅'s bare levels, and so the dipole, are those of its partly filled plane, and may be far from a real surface's. So may the line-up, where the crystals hardly bond."]}, "run_times": ["structure search with the learned potential PET-MAD and D3 (198 atoms): 511 s on 16 vCPUs (AMD EPYC).", "r²SCAN+rVV10 potentials and edges of a bulk crystal in our DFT code, 2 runs (2 to 16 atoms): 5 to 7 s each on 16 vCPUs (AMD EPYC).", "HSE06 band edges of a bulk crystal in our DFT code, 2 runs (2 to 16 atoms): 6 to 16 s each on 16 vCPUs (AMD EPYC).", "r²SCAN+rVV10 relaxation of a slab in our DFT code, 3 runs (70 to 198 atoms): 118 to 1,230 s each on 16 vCPUs (AMD EPYC).", "r²SCAN+rVV10 single point of a slab in our DFT code, 3 runs (70 to 198 atoms): 56 to 294 s each on 16 vCPUs (AMD EPYC, Intel Xeon)."]}